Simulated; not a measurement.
{"series": "The size of Pt on a site of Si in crystals with a gap, at the charge +1", "what_changes": "the host", "about": "These values are gathered from the members' own records, and the series may have further members that aren't given here. A pair of members is compared in the methods that have both. The methods disagree on it if two put it in opposite orders, each by more than any stated margin, and it's otherwise too close to tell if one is within that margin. Signs are counted likewise. A percentage is null where the mean size is within the margin. Agreement between methods doesn't show that they're right.", "quantities": [{"quantity": "the relaxation volume with the Fermi level tied to the conduction band's edge, in Å³", "methods_and_checks": ["Plane-wave PAW DFT, from supercells' stresses, with each method on its own lattice. Against measurements, and as a share of their mean size, HSE06 missed the volumes of 12 dopants in Si, Ge, GaAs and diamond by 20% on average, the pressure shifts of 16 levels in Si, Ge, GaAs and InP by 19%, and the traceless dipoles of 6 defects in Si and diamond by 26%, with every clear sign right. Most of those levels' shifts are largely the band's own. No other host was checked, and so no oxide or nitride."], "members": [{"member": "3C-SiC", "HSE06": 5.4, "DD-r²SCAN": 5.7, "r²SCAN": 5.7}, {"member": "4H-SiC", "HSE06": 6.4, "DD-r²SCAN": 6.6, "r²SCAN": 6.7}, {"member": "SiGe ordered as zinc blende", "HSE06": -1.4, "DD-r²SCAN": -1.1, "r²SCAN": -1.1}, {"member": "silicon", "HSE06": -4.2, "DD-r²SCAN": -4.0, "r²SCAN": -4.0}, {"member": "α-quartz", "note": "This volume may depend on the supercell."}, {"member": "β-Si3N4", "HSE06": 7.9, "DD-r²SCAN": 8.0, "r²SCAN": 8.8}]}]}